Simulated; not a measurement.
{"property": "local vibrational modes of a defect", "host": "monoclinic HfO₂", "formula": "HfO2", "defect": "Ti on a site of Hf paired with an interstitial H", "symbol": "Ti_Hf–H_i", "charge": "+1", "space_group_of_the_host": "P2_1/c", "series": ["Local modes of an interstitial H paired with another defect, in monoclinic HfO₂", "Local modes of Ti_Hf–H_i in monoclinic HfO₂, by charge", "Local modes of Ti_Hf–H_i(+1) across hosts"], "method": "Every value is calculated by DFT, and not measured, in the plane-wave PAW program VASP 6.6.1, and is in the meta-GGA r²SCAN unless it's under another method's name. The cell has 96 sites, on the lattice of r²SCAN in our DFT code, with one mean-value k-point, a cutoff of 500 eV and the PAW files H_GW, Hf_sv_GW, O_GW_new and Ti_sv_GW. Its charge has a uniform background, and its forces no correction for that. Each run began with a rough one in PBEsol, from neutral atoms, whose mismatch in charge can set off a BRMIX warning there. The form and spin that it starts from were the lowest at this charge in HSE06, in a search of many sites, shapes and spins in our DFT code, on an earlier build, in which this charge is stable for some Fermi levels. That leaves out states whose carrier spreads into the host's bands. Such a search misses a lower form in about 4% of cases. r²SCAN relaxed that start, and moved the light atom (H#1) by ±0.02 Å along three axes. The other force constants began as the perfect supercell's in r²SCAN, with guessed springs for new bonds. Those that a local mode needs were then calculated, by further moves along it, until at least 95% of it lay along calculated moves. That analysis is by our own code. To compare methods, the screened hybrid HSE06 and the GGAs PBEsol and RPBE were each set to relax the defect in that cell, and to move it there along the highest of those modes, up to three (only the highest of a degenerate set), allowing for a small change in their shape. As a check, r²SCAN did the same in a larger cell, of 144 sites. All keep that one lattice. Each method's own would change its values. A stretch's anharmonic levels solve Schrödinger's equation on r²SCAN's curve along that mode alone. That leaves out its coupling to bends, rotation and the neighbours' own motion, which matters most for H between two atoms or in a strong hydrogen bond. There is no dispersion term, spin–orbit coupling, temperature or zero-point expansion of the lattice.", "lab_check": "For modes of H, r²SCAN passed a check against 43 measured lines, mostly stretches, in Si, Ge, III–V and II–VI compounds and oxides. Taking the anharmonic fundamental where one is given, it was 3.3% off on average and 12% at worst, and its changes between defects in one host were 15% off, with the right sign in all 61 that were over 3%. Ten of those stretches have only a harmonic value, which was 5% too high on average. With the same anharmonic shifts, HSE06 was about 4% off (mostly too high), PBEsol 6% (mostly too low) and RPBE 3%. Over both H and heavier atoms, 45 isotope shifts were 4.6% off. Most of the measured lines were read in abstracts, reviews and tables, and no mode in a gap of the host's bands was among them.", "known_error": "In 95 defects in oxides, nitrides and other crystals with wide gaps, a cell of about twice this size changed local modes by 0.5% on average and 2.6% at most, but for one that relaxed otherwise. A 2×2×2 k-mesh changed those of about 120 defects by 0.2% on average and 3% at most. Harder PAW files at 950 eV changed 115 defects' modes by 0.5% on average and 7% at most. Moving every atom changed three defects' by at most 0.2%. A mode near a band's edge can count as local in one cell and not in another, and one can be missed if it's weakly localised, above all in a gap, or if it lies mostly on a displaced neighbour. Under 1,000 cm⁻¹ HSE06's values, which come from its forces, are now and then rough. ", "definitions": "A local mode here lies outside the perfect crystal's phonon bands (over 1% above their top, or in a gap and 2.5% clear of them), and has at least 30% of its kinetic energy on the light atoms and their neighbours. The defect's other atoms may have modes of their own, which are given apart, and only where they were calculated and lie over 2% above the bands. The point group is that of the atoms within about 3 Å of the defect, to 0.05 Å. Modes that it makes degenerate are given as one, at their mean, since the cell's shape and its k-points can split them, and can lower the point group too. Wavenumbers are harmonic unless they're called anharmonic, and are for each element's commonest isotope. Whether a mode shows in infrared absorption or Raman scattering isn't calculated. A light atom's force constants and own wavenumbers are with every other atom held, along its three principal axes, and aren't lines of a spectrum. Its quartiles are those of the wavenumbers among which its kinetic energy along that axis is shared once all atoms move. Inside the host's bands these are rough, since they rest mostly on the perfect crystal's force constants, and are no sharp lines. A small v is a vacancy.", "structure_in_r²SCAN": {"shape": "One Ti lies on a 7-fold site of Hf, with 7 O at 1.85 to 2.34 Å and 1 H at 2.31 Å. One H lies between the sites, with 1 O at 0.97 Å. Those two atoms are 2.31 Å apart.", "point_group": "C1", "atoms_Å": {"H#1": "0.000 0.000 0.000", "O#2": "-0.652 0.690 0.218", "Ti#3": "0.971 2.025 0.537", "Hf#4": "-2.097 -0.802 0.987", "O#5": "1.941 0.295 -0.707"}, "largest_force_left_eV/Å": 0.004}, "electrons_in_r²SCAN": {"net_spin_μB": 0, "least_gap_within_one_spin_at_the_k_point_eV": 3.29, "energies_of_other_net_spins_above_it_unrelaxed_eV": {"2 μB": 3.73}}, "top_of_the_host's_phonon_bands_in_r²SCAN": "820 cm⁻¹, from the force constants of a perfect cell of 144 sites. Those lack the long-range field of the longest longitudinal optical waves, which may lie higher, or in a gap. Without that field a gap among the optical bands can also close, and a mode in it then isn't listed.", "local_modes": [{"r²SCAN_wavenumber_cm⁻¹": 3581, "degeneracy": 1, "lies": "337% above the host's phonon bands", "motion": "It mainly stretches O#2–H#1.", "shares_of_its_kinetic_energy": {"H#1": 0.94, "O#2": 0.06}, "moves_for_a_longest_of_1": {"H#1": "0.66 -0.71 -0.23", "O#2": "-0.04 0.04 0.01"}, "changes_of_bonds_with_those_moves": {"H#1–O#2": 1.06, "H#1–Ti#3": 0.4, "H#1–Hf#4": 0.43}, "isotopes_in_r²SCAN": [{"change": "D in place of H at H#1", "wavenumber_cm⁻¹": 2602, "shift_cm⁻¹": -978.5, "ratio_of_H's_to_D's": 1.376}, {"change": "¹⁸O in place of ¹⁶O at O#2", "wavenumber_cm⁻¹": 3570, "shift_cm⁻¹": -11.0}], "anharmonic_in_r²SCAN": {"fundamental_cm⁻¹": 3405, "change_from_the_harmonic_%": -4.9, "first_overtone_cm⁻¹": 6628, "fundamental_with_D_cm⁻¹": 2510, "ratio_of_H's_to_D's": 1.356, "change_in_O#2–H#1_in_Å_and_energy_in_eV": ["-0.254 2.892", "-0.127 0.495", "0.000 0.000", "0.127 0.269", "0.254 0.824", "0.380 1.438", "0.507 2.011"]}, "by_method_cm⁻¹": {"r²SCAN": 3581, "HSE06": 3673, "PBEsol": 3399, "RPBE": 3475, "r²SCAN in the larger cell": 3587}, "methods'_range_as_%_of_their_mean": 7.8}, {"r²SCAN_wavenumber_cm⁻¹": 969, "degeneracy": 1, "lies": "18% above the host's phonon bands", "motion": "H#1 moves across its bond to O#2: a bend, or wag.", "shares_of_its_kinetic_energy": {"H#1": 0.94}, "moves_for_a_longest_of_1": {"H#1": "-0.74 -0.65 -0.15"}, "changes_of_bonds_with_those_moves": {"H#1–Ti#3": 0.94, "H#1–Hf#4": -0.79}, "isotopes_in_r²SCAN": [{"change": "D in place of H at H#1", "no_value": "It then mixes with other modes, or no longer counts as local."}], "by_method_cm⁻¹": {"r²SCAN": 969, "HSE06": 972, "PBEsol": 931, "RPBE": 975, "r²SCAN in the larger cell": 972}, "methods'_range_as_%_of_their_mean": 4.5}], "light_atoms_in_r²SCAN": [{"atom": "H#1", "neighbours_Å": {"O#2": 0.975, "Ti#3": 2.309, "Hf#4": 2.453}, "nearest_N_O_or_F_that_it_faces": "O#5, at 2.09 Å from it and 2.78 Å from O#2, with an angle of 127° at the H", "principal_axes": [{"axis": "-0.66 0.71 0.23", "force_constant_eV/Å²": 44.9, "own_wavenumber_cm⁻¹": 3482, "quartiles_cm⁻¹": [3580, 3580, 3580]}, {"axis": "0.75 0.65 0.16", "force_constant_eV/Å²": 3.33, "own_wavenumber_cm⁻¹": 949, "quartiles_cm⁻¹": [970, 970, 970]}, {"axis": "0.04 -0.28 0.96", "force_constant_eV/Å²": 1.19, "own_wavenumber_cm⁻¹": 567, "quartiles_cm⁻¹": [440, 600, 640]}], "harmonic_zero_point_energy_saved_by_D_meV": 88}], "bonds_by_method_Å": {"H#1–O#2": {"r²SCAN": 0.975, "HSE06": 0.97, "PBEsol": 0.991, "RPBE": 0.982, "r²SCAN in the larger cell": 0.974}, "H#1···O#5": {"r²SCAN": 2.087, "HSE06": 2.094, "PBEsol": 2.056, "RPBE": 2.082, "r²SCAN in the larger cell": 2.084}}, "host_crystal": {"primitive_cell_Å": ["5.1136 0.0000 -0.0068", "0.0000 5.1816 0.0000", "-0.8647 0.0000 5.2237"], "supercell_matrices": {"96 sites": [[0, 0, -2], [2, 0, 1], [-1, -2, 0]]}}, "run_times": ["r²SCAN relaxation, force constants and local modes, in VASP, in the small cell (97 atoms): 3,228 s on 16 vCPUs (AMD EPYC).", "HSE06 relaxation and displacements, in VASP, in the small cell (97 atoms): 6,570 s on 32 vCPUs (AMD EPYC).", "PBEsol relaxation and displacements, in VASP, in the small cell (97 atoms): 1,239 s on 16 vCPUs (AMD EPYC).", "RPBE relaxation and displacements, in VASP, in the small cell (97 atoms): 1,227 s on 16 vCPUs (AMD EPYC).", "r²SCAN relaxation and displacements, in VASP, in the main cell (145 atoms): 1,460 s on 32 vCPUs (AMD EPYC).", "r²SCAN single point at another spin, in VASP, in the small cell (97 atoms): 201 s on 32 vCPUs (AMD EPYC)."]}